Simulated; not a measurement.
{"formula": "Y3RuO7", "space_group": "Amm2", "property": "Bader charges", "method": {"name": "r²SCAN, with Bader's analysis of the density", "program": "our DFT code", "known_error": "In our tests on over 100 crystals, our DFT code's and VASP's mean charges of an element differed by 0.01 e in the median, and by about 0.3 e at most, in perchlorates, where our DFT code's match a calculation with all the electrons."}, "notes": ["Sites are numbered by element in the order of the structure's list, and are given only where an element's atoms differ by 0.05 e or more.", "A Bader charge is not an oxidation state: in a salt it's usually smaller, and in an alloy it also counts how the atoms share the space.", "Our own script averages the atoms' charges, and gives any maximum of the density on a bond between two like atoms of a non-metal or metalloid to those atoms.", "The remaining notes are on the crystal's structure and ground state.", "r²SCAN can choose the wrong magnetic order, or give one to a crystal that really has none."], "caution": "The crystal's structure or ground state is in some doubt; see the notes after the results.", "structure": {"cell": {"a": 7.319, "b": 10.437, "c": 7.344}, "sites": [["Y", "4c", 0.2477, 0, 0], ["Y", "4d", 0, 0.2228, 0.3244], ["Y", "4e", 0.5, 0.2297, 0.7377], ["Ru", "4c", 0.2514, 0, 0.5339], ["O", "2a", 0, 0, 0.4536], ["O", "2b", 0.5, 0, 0.6233], ["O", "4d", 0, 0.1344, 0.0525], ["O", "4e", 0.5, 0.1326, 0.0079], ["O", "8f", 0.2139, 0.1274, 0.7287], ["O", "8f", 0.289, 0.1305, 0.3552]], "relaxed_in": "r²SCAN", "starting_structure": "a guess, made by putting other elements into another crystal's structure, and relaxing or resizing it with learned potentials"}, "values": {"mean_charges_e": {"Y": 2.25, "Ru": 2.16, "O": -1.27}, "charges_of_unlike_sites_e": {"O1": -1.11, "O2": -1.12, "O3": -1.46, "O4": -1.45, "O5": -1.25, "O6": -1.19}, "mean_basin_volumes_Å3": {"Y": 12.4, "Ru": 9.7, "O": 13.3}}, "ground_state": {"method": "r²SCAN", "program": "our DFT code", "energy_above_hull_meV_per_atom": 0, "magnetic_order": "antiferromagnetic"}, "notes_on_the_results": {"notes": ["The remaining notes are on the crystal's structure and ground state.", "The crystal's relaxation began in space group Cmcm with 22 atoms in the primitive cell, and didn't keep that symmetry.", "The pattern of the opposed spins is in doubt, since the order that was lowest in rougher runs seems to lack a change of structure by which the ground state gained.", "Without a U, the gap in r²SCAN of a compound with moments on an open d shell can be several times too narrow.", "The ground state leaves out spin–orbit coupling, which is strong on Ru, and can change or remove the moments, and with them the order and any gap."]}, "run_times": {"this_property": ["Our DFT code, r²SCAN single point with Bader charges (44 atoms, 96 k-points, spin-polarised): 4.0 min on 16 vCPUs (AMD EPYC)."]}}